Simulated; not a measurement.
{"material": "Fd-3m LaMg₂(100) on Fm-3m MgO(100)", "family": "metals on semiconductors and insulators", "design": {"substrate": "MgO", "film": "LaMg2", "fit": 1}, "method": "One abrupt interface between two stoichiometric slabs in vacuum, at 0 K, with the film strained to the substrate. Indices are on the axes of each space group's standard setting. Each crystal was relaxed beforehand in r²SCAN+rVV10 in VASP. The learned potential PET-MAD ranked its faces and endings, and with D3 chose the arrangement, and but for magnetic metals and some other magnets set the film's thinning and inner displacements and each slab's far face, which DFT holds as they are. r²SCAN+rVV10 in our DFT code (PAW, 480 eV, dipole correction) relaxed up to 6 Å on each side of the interface, and the same atoms of each slab alone, for up to three pairs of endings. The values are those of the pair with the highest work of separation less the cost of its two cuts, which is the potential's less what the bare slabs gain in DFT. Band edges are those of the unstrained bulk crystals in HSE06, plus any spin–orbit shift from r²SCAN in VASP, lined up by the atoms' potentials in each slab's middle, and followed to the interface along any field there.", "check_against_measurements": {"summary": "The barriers were compared with published measurements on 249 pairs, whatever face was measured and with a pair's two barriers related by its measured gap, and were 0.45 eV off for electrons and 0.53 for holes (root mean square), with the largest misses on wide gaps. Their differences between two substrates under one metal beat predicting none, though for electrons only narrowly without the gaps of over 5 eV, but those between two metals on one substrate didn't: they were 0.44 eV off against 0.38, though 70% of those measured at 0.2 eV or more had the right sign. The works were compared with those of 62 pairs, mostly from liquid drops on ceramics or glass and then raised by 28% (the median by which the solid metals' calculated surface energies exceed their liquids' measured surface tensions), and were 0.76 J/m² too high on average, most of all on nitrides, SiC and diamond, and their differences were worse than predicting none (1.04 against 0.54 J/m²). The dipole is unchecked. Where two metals' barriers were calculated to differ by 0.65 eV or more, the measured difference was typically a third of that, so a ranking of metals is the calculation's, and may not hold in real contacts. The 25 electron barriers that were calculated at 0.6 eV or less, with 1.5 eV or more for holes, were 0.5 eV too low on average. About a fifth of the library was added after this comparison: most of its magnets, ordered alloys and semimetals, every crystal of over 24 atoms, and those with Pr, Nd or a noble gas. Eleven electron barriers with those metals, seven of them Cr's, were then 0.77 eV off, or 0.43 without Cr on BN, which was 2.2 eV too low. Three more were stopped unfinished.", "properties": {"electron barrier": {"bar": "missed, with an error in a change of substrate of 0.63 eV, against a bar of 0.40 and 1.31 for predicting no change", "least_change_taken_as_resolved": "0.65 eV"}, "hole barrier": {"bar": "missed, with an error in a change of substrate of 0.80 eV, against a bar of 0.40 and 1.71 for predicting no change", "least_change_taken_as_resolved": "0.8 eV"}}, "failed": {"a barrier's change between two metals on one substrate": "an error of 0.44 eV, against a bar of 0.40 and 0.38 for predicting no change", "work of separation": "an error in a change of 1.04 J/m², against a bar of 0.45 and 0.54 for predicting no change"}}, "known_limit": "Against measurements of liquid metals on crystals with a gap, this method's works of separation did worse than predicting no change. They are those of ideal, clean faces, and can be many times the measured ones, above all on diamond, SiC and nitrides. Our DFT code often warns that a k-mesh, which is shifted off Γ, lacks the crystal's symmetry. For 107 bulk crystals with that warning, the HSE06 gaps were within 0.1 eV of VASP's. Its effect on the slabs is untested.", "warnings": ["Nothing tests how far the two crystals would react in time, or whether this interface could be grown. Other faces, endings or oxygen contents can give very different values."], "caution": "Some of these results are doubtful; see the notes after them.", "substrate": {"formula": "MgO", "space_group": "Fm-3m", "lattice_lengths_A": [4.185, 4.185, 4.185], "face": "(100)", "cells_in_the_ending": 1, "outer_planes_before_relaxing": "MgO, MgO at 2.1 Å", "on_the_relaxed_bare_face": "each element's outermost atom lies at a depth of 0.0 Å for O and 0.0 Å for Mg", "hse06_gap_eV": 6.69, "r2scan_rvv10_gap_without_spin_orbit_coupling_eV": 5.78, "spin_orbit_coupling_included": false, "bare_ionisation_energy_eV": 6.3, "bare_electron_affinity_eV": -0.39}, "film": {"formula": "LaMg2", "space_group": "Fd-3m", "lattice_lengths_A": [8.759, 8.759, 8.759], "face": "(100)", "cells_in_the_ending": 1, "outer_planes_before_relaxing": "Mg, La at 1.1 Å, Mg₂ at 2.2 Å (the cut goes through a plane of Mg₂, and leaves it partly filled, with Mg)", "on_the_relaxed_bare_face": "each element's outermost atom lies at a depth of 0.0 Å for Mg and 1.0 Å for La", "note": "The lattice lengths are the unstrained crystal's, and the bare levels the strained film's.", "bare_work_function_eV": 3.3}, "fit": "2 cells of LaMg₂(100) on 9 of MgO(100), with [010] along [011], in 78.8 Å² and 198 atoms; the film is strained by +1.4% and +1.4% in the plane and −0.6% along its normal", "values": {"electron_barrier_eV": 2.31, "hole_barrier_eV": 4.39, "work_of_separation_J_per_m2": 0.63, "shortest_distance_across_A": 2.05, "interface_dipole_eV": 1.39}, "standard_errors": {"work_of_separation_J_per_m2": 0.04, "electron_barrier_eV": 0.06, "hole_barrier_eV": 0.06, "interface_dipole_eV": 0.22, "shortest_distance_across_A": 0.23}, "definitions": {"electron_barrier_eV": "The substrate's conduction edge less the Fermi level.", "hole_barrier_eV": "The Fermi level less the substrate's valence edge.", "work_of_separation_J_per_m2": "The energy to part the interface into two relaxed slabs, with the film still strained.", "shortest_distance_across_A": "The shortest distance between an atom of the substrate and one of the film.", "interface_dipole_eV": "How far joining raises the film's levels against the substrate's, from where a common vacuum level puts them.", "standard_errors": "Rough allowances for tied endings, a field in a slab, charge in r²SCAN's bands or a semimetal's gap on the k-mesh. They aren't statistical, and leave out the method's own error."}, "search": ["the learned potential PET-MAD, with D3's dispersion, relaxed 30 placings of 3 pairs of endings, and has a work of separation of 0.60 J/m² for this one", "MgO ends, before relaxing and in one cell of its face, in MgO, MgO at 2.1 Å", "LaMg₂ ends, before relaxing and in one cell of its face, in Mg, La at 1.1 Å, Mg₂ at 2.2 Å (the cut goes through a plane of Mg₂, and leaves it partly filled, with Mg)"], "other_endings": ["in the same DFT with LaMg₂ ending in La, Mg₂ at 1.1 Å, La at 2.2 Å, which ranks 0.01 J/m² behind: electron barrier 2.42 eV, hole barrier 4.27 eV, dipole +0.94 eV and work of separation 0.54 J/m², with a bare work function of 2.97 eV for LaMg₂ and La–O nearest across (its joined cell's furthest atom, of La, moved 0.87 Å)", "in the same DFT with LaMg₂ ending in Mg₂, La at 1.1 Å, Mg₂ at 2.2 Å, which ranks 0.12 J/m² behind: electron barrier 2.53 eV, hole barrier 4.16 eV, dipole +1.36 eV and work of separation 0.44 J/m², with a bare work function of 3.50 eV for LaMg₂ and Mg–O nearest across (its joined cell's furthest atom, of Mg, moved 0.53 Å)", "another pair of endings ties with the first, in this ranking or in the potential's alone, so its values could have come first"], "bonding": "shortest distance across 2.05 Å (Mg–O, the film's atom first); contacts within 1.17 times their covalent radii and 0.7 Å of both atoms' shortest: Mg–O 2.5 per nm² at 2.05–2.11 Å, La–O 2.5 per nm² at 2.82 Å, La–Mg 2.5 per nm² at 3.37 Å", "structure": {"cell_A": [[8.877, 0.0, 0.0], [0.0, 8.877, 0.0], [0.0, 0.0, 44.8]], "symbols": "Mg O Mg O Mg O Mg O Mg O Mg O Mg O Mg O Mg O Mg O Mg O Mg O Mg O Mg O Mg O Mg O Mg O Mg O Mg O Mg O Mg O Mg O Mg O Mg O Mg O Mg O Mg O Mg O Mg O Mg O Mg O Mg O Mg O Mg O Mg O Mg O Mg O Mg O Mg O Mg O Mg O Mg O Mg O Mg O Mg O Mg O Mg O Mg O Mg O Mg O Mg O Mg O Mg O Mg O Mg O Mg O Mg O Mg O Mg O Mg O Mg O Mg O Mg O Mg O Mg O Mg O Mg O Mg O Mg O Mg O Mg O Mg O Mg O Mg O Mg O Mg O Mg O Mg O Mg O Mg O Mg O Mg La Mg Mg La Mg Mg La Mg Mg La Mg Mg La Mg Mg La Mg Mg La Mg Mg La Mg Mg La Mg Mg La Mg Mg La Mg Mg La Mg", "substrate_atoms": 162, "positions_from_the_learned_potential_A": [[8.87, 8.88, 6.85], [1.48, 1.48, 6.83], [1.48, 1.48, 8.93], [8.87, 8.88, 8.95], [2.96, 2.96, 11.03], [1.48, 1.48, 11.05], [1.48, 1.48, 13.13], [0.0, 2.96, 13.13], [0.0, 0.0, 15.22], [1.48, 1.48, 15.22], [1.48, 1.48, 17.31], [2.96, 0.0, 17.31], [8.87, 8.87, 19.41], [1.48, 1.48, 19.4], [1.49, 1.47, 21.48], [8.86, 8.87, 21.5], [0.07, 8.87, 23.62], [1.49, 1.49, 23.52], [8.87, 2.96, 6.85], [1.48, 4.44, 6.83], [1.48, 4.44, 8.93], [8.87, 2.96, 8.95], [2.96, 5.92, 11.03], [1.48, 4.44, 11.05], [1.48, 4.44, 13.13], [0.0, 5.92, 13.13], [0.0, 2.96, 15.22], [1.48, 4.44, 15.22], [1.48, 4.44, 17.31], [2.96, 2.96, 17.31], [8.88, 2.96, 19.4], [1.48, 4.44, 19.39], [1.49, 4.44, 21.46], [0.0, 2.96, 21.48], [8.88, 2.95, 23.56], [1.47, 4.43, 23.7], [8.87, 5.92, 6.85], [1.48, 7.4, 6.83], [1.48, 7.4, 8.93], [8.87, 5.92, 8.95], [2.96, 8.88, 11.03], [1.48, 7.4, 11.05], [1.48, 7.4, 13.13], [0.0, 8.88, 13.13], [0.0, 5.92, 15.22], [1.48, 7.4, 15.22], [1.48, 7.4, 17.31], [2.96, 5.92, 17.31], [8.87, 5.92, 19.4], [1.48, 7.4, 19.4], [1.49, 7.4, 21.49], [0.01, 5.92, 21.48], [8.87, 5.91, 23.54], [1.48, 7.38, 23.57], [2.96, 8.88, 6.85], [4.44, 1.48, 6.83], [4.44, 1.48, 8.93], [2.96, 8.88, 8.95], [5.92, 2.96, 11.03], [4.44, 1.48, 11.05], [4.44, 1.48, 13.13], [2.96, 2.96, 13.13], [2.96, 0.0, 15.22], [4.44, 1.48, 15.22], [4.44, 1.48, 17.31], [5.92, 8.88, 17.31], [2.97, 8.88, 19.41], [4.44, 1.48, 19.4], [4.45, 1.46, 21.52], [2.97, 0.0, 21.5], [2.94, 8.87, 23.69], [4.42, 1.51, 23.71], [2.96, 2.96, 6.85], [4.44, 4.44, 6.83], [4.44, 4.44, 8.93], [2.96, 2.96, 8.95], [5.92, 5.92, 11.03], [4.44, 4.44, 11.05], [4.44, 4.44, 13.13], [2.96, 5.92, 13.13], [2.96, 2.96, 15.22], [4.44, 4.44, 15.22], [4.44, 4.44, 17.31], [5.92, 2.96, 17.31], [2.97, 2.96, 19.4], [4.44, 4.44, 19.4], [4.44, 4.45, 21.5], [2.96, 2.97, 21.48], [2.96, 2.95, 23.54], [4.42, 4.43, 23.57], [2.96, 5.92, 6.85], [4.44, 7.4, 6.83], [4.44, 7.4, 8.93], [2.96, 5.92, 8.95], [5.92, 8.88, 11.03], [4.44, 7.4, 11.05], [4.44, 7.4, 13.13], [2.96, 8.88, 13.13], [2.96, 5.92, 15.22], [4.44, 7.4, 15.22], [4.44, 7.4, 17.31], [5.92, 5.92, 17.31], [2.96, 5.92, 19.41], [4.44, 7.4, 19.41], [4.45, 7.41, 21.53], [2.95, 5.91, 21.5], [3.0, 5.96, 23.64], [4.44, 7.4, 23.59], [5.92, 8.88, 6.85], [7.4, 1.48, 6.83], [7.4, 1.48, 8.93], [5.92, 8.88, 8.95], [8.88, 2.96, 11.03], [7.4, 1.48, 11.05], [7.4, 1.48, 13.13], [5.92, 2.96, 13.13], [5.92, 0.0, 15.22], [7.4, 1.48, 15.22], [7.4, 1.48, 17.31], [8.88, 0.0, 17.31], [5.92, 8.88, 19.42], [7.4, 1.48, 19.41], [7.38, 1.46, 21.51], [5.93, 0.0, 21.53], [5.86, 8.82, 23.82], [7.42, 1.5, 23.67], [5.92, 2.96, 6.85], [7.4, 4.44, 6.83], [7.4, 4.44, 8.93], [5.92, 2.96, 8.95], [8.88, 5.92, 11.03], [7.4, 4.44, 11.05], [7.4, 4.44, 13.13], [5.92, 5.92, 13.13], [5.92, 2.96, 15.22], [7.4, 4.44, 15.22], [7.4, 4.44, 17.31], [8.88, 2.96, 17.31], [5.92, 2.95, 19.41], [7.4, 4.44, 19.4], [7.39, 4.44, 21.48], [5.91, 2.94, 21.5], [5.91, 3.03, 23.61], [7.41, 4.45, 23.52], [5.92, 5.92, 6.85], [7.4, 7.4, 6.83], [7.4, 7.4, 8.93], [5.92, 5.92, 8.95], [8.88, 8.88, 11.03], [7.4, 7.4, 11.05], [7.4, 7.4, 13.13], [5.92, 8.88, 13.13], [5.92, 5.92, 15.22], [7.4, 7.4, 15.22], [7.4, 7.4, 17.31], [8.88, 5.92, 17.31], [5.92, 5.93, 19.41], [7.4, 7.4, 19.4], [7.38, 7.41, 21.52], [5.92, 5.93, 21.5], [5.92, 5.89, 23.69], [7.43, 7.38, 23.71], [0.37, 7.76, 37.97], [6.16, 0.22, 36.97], [2.81, 7.99, 36.07], [5.03, 5.77, 36.07], [3.94, 2.47, 35.01], [5.04, 8.0, 33.89], [2.83, 5.79, 33.88], [1.73, 0.25, 32.79], [7.27, 8.01, 31.75], [5.05, 1.35, 31.75], [3.91, 6.88, 30.62], [0.59, 8.08, 29.59], [2.87, 1.31, 29.61], [6.12, 0.2, 28.31], [2.74, 7.88, 27.33], [4.91, 5.7, 27.33], [4.21, 2.15, 26.58], [1.39, 4.34, 25.78], [4.81, 3.32, 37.97], [1.72, 4.66, 36.97], [7.25, 3.55, 36.07], [0.59, 1.33, 36.07], [8.38, 6.91, 35.01], [0.6, 3.56, 33.89], [7.27, 1.35, 33.88], [6.17, 4.68, 32.79], [2.83, 3.57, 31.75], [0.61, 5.79, 31.75], [8.38, 2.48, 30.65], [5.11, 3.55, 29.59], [7.22, 5.83, 29.61], [1.78, 4.75, 28.8], [7.42, 3.8, 27.35], [0.85, 1.51, 27.34], [8.08, 7.16, 26.59], [7.4, 1.48, 25.7]], "relaxed_positions_A": [[8.87, 8.88, 6.85], [1.48, 1.48, 6.83], [1.48, 1.48, 8.93], [8.87, 8.88, 8.95], [2.96, 2.96, 11.03], [1.48, 1.48, 11.05], [1.48, 1.48, 13.13], [0.0, 2.96, 13.13], [0.0, 0.0, 15.22], [1.48, 1.48, 15.22], [1.48, 1.48, 17.31], [2.96, 0.0, 17.31], [8.87, 8.88, 19.42], [1.48, 1.48, 19.41], [1.49, 1.47, 21.5], [8.86, 8.87, 21.53], [0.09, 8.88, 23.64], [1.49, 1.5, 23.53], [8.87, 2.96, 6.85], [1.48, 4.44, 6.83], [1.48, 4.44, 8.93], [8.87, 2.96, 8.95], [2.96, 5.92, 11.03], [1.48, 4.44, 11.05], [1.48, 4.44, 13.13], [0.0, 5.92, 13.13], [0.0, 2.96, 15.22], [1.48, 4.44, 15.22], [1.48, 4.44, 17.31], [2.96, 2.96, 17.31], [8.87, 2.96, 19.41], [1.48, 4.44, 19.41], [1.49, 4.45, 21.49], [0.0, 2.96, 21.5], [8.88, 2.96, 23.58], [1.48, 4.44, 23.7], [8.87, 5.92, 6.85], [1.48, 7.4, 6.83], [1.48, 7.4, 8.93], [8.87, 5.92, 8.95], [2.96, 8.88, 11.03], [1.48, 7.4, 11.05], [1.48, 7.4, 13.13], [0.0, 8.88, 13.13], [0.0, 5.92, 15.22], [1.48, 7.4, 15.22], [1.48, 7.4, 17.31], [2.96, 5.92, 17.31], [8.88, 5.92, 19.41], [1.48, 7.4, 19.41], [1.5, 7.4, 21.51], [0.0, 5.92, 21.5], [8.88, 5.91, 23.55], [1.48, 7.38, 23.57], [2.96, 8.88, 6.85], [4.44, 1.48, 6.83], [4.44, 1.48, 8.93], [2.96, 8.88, 8.95], [5.92, 2.96, 11.03], [4.44, 1.48, 11.05], [4.44, 1.48, 13.13], [2.96, 2.96, 13.13], [2.96, 0.0, 15.22], [4.44, 1.48, 15.22], [4.44, 1.48, 17.31], [5.92, 8.88, 17.31], [2.97, 8.88, 19.42], [4.44, 1.48, 19.42], [4.44, 1.47, 21.53], [2.98, 0.01, 21.51], [2.93, 8.86, 23.67], [4.41, 1.52, 23.81], [2.96, 2.96, 6.85], [4.44, 4.44, 6.83], [4.44, 4.44, 8.93], [2.96, 2.96, 8.95], [5.92, 5.92, 11.03], [4.44, 4.44, 11.05], [4.44, 4.44, 13.13], [2.96, 5.92, 13.13], [2.96, 2.96, 15.22], [4.44, 4.44, 15.22], [4.44, 4.44, 17.31], [5.92, 2.96, 17.31], [2.96, 2.96, 19.41], [4.44, 4.44, 19.41], [4.44, 4.45, 21.51], [2.97, 2.96, 21.5], [2.95, 2.96, 23.55], [4.42, 4.44, 23.57], [2.96, 5.92, 6.85], [4.44, 7.4, 6.83], [4.44, 7.4, 8.93], [2.96, 5.92, 8.95], [5.92, 8.88, 11.03], [4.44, 7.4, 11.05], [4.44, 7.4, 13.13], [2.96, 8.88, 13.13], [2.96, 5.92, 15.22], [4.44, 7.4, 15.22], [4.44, 7.4, 17.31], [5.92, 5.92, 17.31], [2.96, 5.92, 19.41], [4.44, 7.4, 19.42], [4.44, 7.4, 21.54], [2.95, 5.91, 21.5], [3.0, 5.96, 23.65], [4.44, 7.4, 23.59], [5.92, 8.88, 6.85], [7.4, 1.48, 6.83], [7.4, 1.48, 8.93], [5.92, 8.88, 8.95], [8.88, 2.96, 11.03], [7.4, 1.48, 11.05], [7.4, 1.48, 13.13], [5.92, 2.96, 13.13], [5.92, 0.0, 15.22], [7.4, 1.48, 15.22], [7.4, 1.48, 17.31], [8.88, 0.0, 17.31], [5.92, 8.88, 19.42], [7.4, 1.48, 19.42], [7.39, 1.47, 21.54], [5.93, 0.01, 21.57], [5.86, 8.82, 23.75], [7.4, 1.48, 23.71], [5.92, 2.96, 6.85], [7.4, 4.44, 6.83], [7.4, 4.44, 8.93], [5.92, 2.96, 8.95], [8.88, 5.92, 11.03], [7.4, 4.44, 11.05], [7.4, 4.44, 13.13], [5.92, 5.92, 13.13], [5.92, 2.96, 15.22], [7.4, 4.44, 15.22], [7.4, 4.44, 17.31], [8.88, 2.96, 17.31], [5.92, 2.96, 19.42], [7.4, 4.44, 19.41], [7.39, 4.44, 21.5], [5.91, 2.94, 21.53], [5.92, 3.05, 23.64], [7.42, 4.45, 23.53], [5.92, 5.92, 6.85], [7.4, 7.4, 6.83], [7.4, 7.4, 8.93], [5.92, 5.92, 8.95], [8.88, 8.88, 11.03], [7.4, 7.4, 11.05], [7.4, 7.4, 13.13], [5.92, 8.88, 13.13], [5.92, 5.92, 15.22], [7.4, 7.4, 15.22], [7.4, 7.4, 17.31], [8.88, 5.92, 17.31], [5.92, 5.92, 19.42], [7.4, 7.4, 19.42], [7.39, 7.4, 21.53], [5.93, 5.94, 21.51], [5.9, 5.89, 23.67], [7.44, 7.37, 23.81], [0.33, 7.72, 38.15], [6.11, 0.18, 37.14], [2.77, 7.95, 36.25], [4.99, 5.73, 36.25], [3.9, 2.43, 35.19], [5.0, 7.96, 34.07], [2.79, 5.75, 34.06], [1.68, 0.2, 32.97], [7.23, 7.97, 31.93], [5.01, 1.31, 31.93], [3.9, 6.86, 30.89], [0.55, 8.02, 29.72], [2.84, 1.25, 29.73], [6.09, 0.17, 28.48], [2.68, 7.79, 27.41], [4.83, 5.64, 27.41], [4.16, 2.09, 26.56], [1.44, 4.4, 25.81], [4.77, 3.28, 38.15], [1.67, 4.62, 37.14], [7.2, 3.51, 36.25], [0.55, 1.29, 36.25], [8.34, 6.87, 35.19], [0.56, 3.52, 34.07], [7.23, 1.31, 34.06], [6.12, 4.64, 32.97], [2.79, 3.53, 31.93], [0.57, 5.75, 31.93], [8.35, 2.43, 30.86], [5.06, 3.51, 29.72], [7.17, 5.8, 29.73], [1.69, 4.65, 28.87], [7.36, 3.76, 27.47], [0.8, 1.44, 27.47], [8.01, 7.12, 26.57], [7.38, 1.46, 25.76]], "largest_force_eV_per_A": 0.074}, "notes_on_the_results": {"warnings": ["The joined cell has rearranged, moving an atom of Mg in LaMg₂ by 1.9 Å, and another search could end elsewhere.", "Alone, the slab of LaMg₂ has rearranged, moving an atom of Mg by 3.0 Å. Its bare levels are that slab's, and the work is measured against it."]}, "run_times": ["structure search with the learned potential PET-MAD and D3 (198 atoms): 288 s on 16 vCPUs (AMD EPYC).", "r²SCAN+rVV10 potentials and edges of a bulk crystal in our DFT code (2 atoms): 6 s on 16 vCPUs (Intel Xeon).", "HSE06 band edges of a bulk crystal in our DFT code (2 atoms): 4 s on 16 vCPUs (AMD EPYC).", "r²SCAN+rVV10 relaxation of a slab in our DFT code, 7 runs (36 to 198 atoms): 28 to 1,040 s each on 16 vCPUs (AMD EPYC).", "r²SCAN+rVV10 single point of a slab in our DFT code, 7 runs (36 to 198 atoms): 36 to 497 s each on 16 vCPUs (AMD EPYC)."]}